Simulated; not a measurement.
{"formula": "K8CaPo6", "space_group": "I-42m", "property": "orbital make-up of the electronic states", "method": {"name": "r²SCAN+rVV10, with Löwdin's projections of the states", "program": "our DFT code", "known_error": "In our tests on 61 crystals, our DFT code and VASP agreed within 0.05 eV on a centre and 1 point on a share nine times in ten, but another choice of orbitals often changes a share by 10 to 60% of itself, and typically moves a centre by 0.1 eV, or by 0.3 for an early metal's d and 0.7 for a metal's p."}, "notes": ["Our DFT code projects the states on free atoms' orbitals, made orthogonal by Löwdin's method, and our own script averages over energy, so counts and shares are approximate.", "A shell's centre is the mean energy of the middle 80% of its filled states, over all its element's atoms, and its marks are the means around their 10% and 90% points. Its count includes its share of the bonds, so a formally empty shell has one too.", "Energies are from the Fermi level, and states are counted down to −17 eV. A shell may have gaps between its marks, so its centre is a mean and needn't be a level. Weight in a distant band can pull a mark far out, and the centre too.", "Densities of states are of both spins, and are converged to about 5%, except beside narrow peaks and in dips. Those at the Fermi level are averaged over about 0.1 eV, so beside a steep edge they take in its tail.", "The empty d shell of K isn't projected on, though those of Ca, Sr and Ba are. So the other atoms' figures take in part of that weight, and can read up to about a fifth higher than they would beside one of those three.", "The rest of the states lies in shells that aren't named, such as most elements' outer s, or in no orbital, as between the atoms. Most metals' empty p shells aren't projected on, so their neighbours' counts and shares take in part of that weight.", "The empty d shell of Ca is projected on for the shares, and not for the counts.", "The d shell of Ca is wide enough to take in part of the neighbours' states, so its weight at the Fermi level can be too high.", "These states are calculated without spin–orbit coupling, which would split Po 6p.", "The remaining notes are on the crystal's structure and ground state.", "Nearly all the compounds of Po from which the hull is built are copies of like elements' compounds, so a missing competing phase is likelier than usual."], "structure": {"cell": {"a": 13.596, "c": 6.381}, "sites": [["K", "16j", 0.0886, 0.2754, 0.2627], ["Ca", "2a", 0, 0, 0], ["Po", "4c", 0, 0.5, 0], ["Po", "8i", 0.1482, 0.1482, 0.7709]], "relaxed_in": "r²SCAN+rVV10", "starting_structure": "a guess, made by putting other elements into another crystal's structure, with its cell estimated from like compounds, by learned potentials and a fit to DFT's volumes"}, "values": {"filled_shells": {"K 3p": {"electrons_per_atom": 6.0, "centre_eV": -13.84, "lower_mark_eV": -14.0, "upper_mark_eV": -13.7}, "Po 6p": {"electrons_per_atom": 5.1, "centre_eV": -0.73, "lower_mark_eV": -2.0, "upper_mark_eV": -0.1}}, "states_at_the_fermi_level_per_eV_per_atom": null, "mean_states_per_eV_per_atom_in_ranges_from_the_fermi_level": {"−1.5 to 0 eV": 1.22, "−0.3 to 0 eV": 2.13, "0 to 0.3 eV": null, "0 to 1.5 eV": 0.027}, "shares_at_the_fermi_level_percent": {"Po 6p": 94, "Ca 3d": 2, "the rest": 4}, "states_at_the_fermi_level_per_eV_per_atom_of_its_element": null}, "ground_state": {"method": "r²SCAN+rVV10", "program": "our DFT code", "energy_above_hull_meV_per_atom": 8, "magnetic_order": "none"}, "notes_on_the_results": {"notes": ["No value is given for the states at the Fermi level, since the states vary too steeply with energy there for an average to describe them.", "No value is given for the mean density of states from 0 to 0.3 eV, since the k-mesh may be too coarse for it.", "Within 1.5 eV of the Fermi level the density of states, per eV and atom and averaged over about 0.1 eV, is highest (2.25) at −0.15 eV. It stays above half of that from −0.97 to −0.03 eV. Within 1.5 eV of the Fermi level it is lowest (0.022) at +1.35 eV."]}, "run_times": {"this_property": ["Our DFT code, r²SCAN+rVV10 single point with density of states, 2 runs (15 atoms, 6×6×6 k-mesh, 12×12×12 k-mesh for the density of states): 4.0 to 5.2 min each on 16 vCPUs (Intel Xeon).", "Of these, the runs added for the analysis of the shells (methods run: r²SCAN+rVV10) used 64 vCPU-minutes.", "Of these, the runs added for the analysis of the Fermi level (methods run: r²SCAN+rVV10) used 84 vCPU-minutes.", "A calculation may also rest on runs that weren't added for it."]}}